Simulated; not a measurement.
{"series": "Adsorption of Si(OEt)4 on α-Al₂O₃(0001)", "what_changes": "how the surface is ended", "about": "These values are gathered from the members' own records, and the series may have further members that aren't given here. A pair of members is compared in the methods that have both. The methods disagree on it if two put it in opposite orders, each by more than any stated margin, and it's otherwise too close to tell if one is within that margin. Signs are counted likewise. A percentage is null where the mean size is within the margin. Agreement between methods doesn't show that they're right.", "quantities": [{"quantity": "adsorption energy, in eV", "methods_and_checks": ["Plane-wave PAW DFT, with one adsorbate in a periodic slab's cell. A learned potential proposed the poses, r²SCAN+rVV10 relaxed the best, and the other functionals took its lowest structure, which they relaxed again on metals and left as it was elsewhere, so another form may be lower in them. Each value is for the lowest structure found in which the adsorbate stays whole, counted from the clean slab and the free adsorbate, and is negative for binding. A member that reacted in every start, or in effect in its lowest structure, is missing. Reactions weren't searched for and no barrier was calculated, so a member with no remark on a lower product may be only metastable too. Members can also differ in their cell, as each one's coverage shows, and unlike surfaces in their slab's thickness and in how fully they're ended."], "members": [{"member": "bare α-Al₂O₃(0001)", "note": "0.7 per nm²; O bonded to the surface's Al at 1.78 Å, with 1 Al–O bond of the slab opened; its class is unchecked against measurements", "r²SCAN+rVV10": -3.41, "rev-vdW-DF2": -2.98, "RPBE-D3": -2.88, "HSE06-D3": -3.57, "ωB97M-V": -3.51}, {"member": "fluorinated α-Al₂O₃(0001), with 15.3 bridging F per nm²", "note": "0.7 per nm²; no bond to the surface; its class is unchecked against measurements", "r²SCAN+rVV10": -0.69, "rev-vdW-DF2": -0.58, "RPBE-D3": -0.67, "HSE06-D3": -0.8, "ωB97M-V": -0.74}, {"member": "hydroxylated α-Al₂O₃(0001), with 15.3 bridging OH per nm²", "note": "0.7 per nm²; hydrogen-bonded; its class is unchecked against measurements", "r²SCAN+rVV10": -1.13, "rev-vdW-DF2": -0.99, "RPBE-D3": -1.15, "HSE06-D3": -1.21, "ωB97M-V": -1.19}], "agreement": {"margin": 0.05, "all methods": {"on_each_member's_sign": {"agree": 3, "disagree": 0}, "on_each_pair's_order": {"agree": 3, "disagree": 0}}, "rev-vdW-DF2 against r²SCAN+rVV10": {"on_each_member's_sign": {"agree": 3, "disagree": 0}, "on_each_pair's_order": {"agree": 3, "disagree": 0}, "mean_difference": 0.227, "mean_absolute_difference_as_percent_of_the_mean_size": 13.0, "mean_absolute_difference_in_changes_between_members_as_percent_of_their_mean_size": 11.8}, "RPBE-D3 against r²SCAN+rVV10": {"on_each_member's_sign": {"agree": 3, "disagree": 0}, "on_each_pair's_order": {"agree": 3, "disagree": 0}, "mean_difference": 0.177, "mean_absolute_difference_as_percent_of_the_mean_size": 10.9, "mean_absolute_difference_in_changes_between_members_as_percent_of_their_mean_size": 20.2}, "HSE06-D3 against r²SCAN+rVV10": {"on_each_member's_sign": {"agree": 3, "disagree": 0}, "on_each_pair's_order": {"agree": 3, "disagree": 0}, "mean_difference": -0.117, "mean_absolute_difference_as_percent_of_the_mean_size": 6.7, "mean_absolute_difference_in_changes_between_members_as_percent_of_their_mean_size": 2.9}, "ωB97M-V against r²SCAN+rVV10": {"on_each_member's_sign": {"agree": 3, "disagree": 0}, "on_each_pair's_order": {"agree": 3, "disagree": 0}, "mean_difference": -0.07, "mean_absolute_difference_as_percent_of_the_mean_size": 4.0, "mean_absolute_difference_in_changes_between_members_as_percent_of_their_mean_size": 1.8}}}]}